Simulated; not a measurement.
{"material": "P6₃/mmc BN(0001) on I4/mmm Ba₃In₂O₆(001)", "family": "junctions of semiconductors and insulators", "design": {"substrate": "Ba3In2O6", "film": "BN", "fit": 1}, "method": "One abrupt interface between two stoichiometric slabs in vacuum, at 0 K, with the film strained to the substrate. Each crystal was relaxed beforehand in r²SCAN+rVV10 in VASP. The learned potential PET-MAD ranked its faces and endings, and with D3 chose the arrangement, and but for a ferromagnet set the film's thinning and inner displacements and each slab's far face, which DFT holds as they are. r²SCAN+rVV10 in our DFT code (PAW, 480 eV, dipole correction) relaxed up to 6 Å on each side of the interface, and the same atoms of each slab alone, for up to three pairs of endings. The values are those of the pair with the highest work of separation less what its two cuts cost in the potential. Band edges are those of the unstrained bulk crystals in HSE06, plus any spin–orbit shift from r²SCAN in VASP, lined up by the atoms' potentials in each slab's middle, and followed to the interface along any field there.", "check_against_measurements": {"summary": "The valence offsets were compared with published measurements on 103 pairs, whatever face was measured, and the conduction offsets on 40, many of them derived from measured gaps. They were 0.91 and 0.93 eV off (root mean square). Half of the valence offsets were within 0.38 eV, but 19 missed by over 1 eV, and the worst by 3.9 eV. Sorted afterwards, those with a face that is said to be made neutral by a partly filled plane, or with a warning of a field, did no better than predicting no change, and those with a gap of over 6 eV were about 1.2 eV off. The work and the dipole are unchecked. About a fifth of the library was added after this comparison: most of its magnets, ordered alloys and semimetals, every crystal of over 24 atoms, and those with Pr, Nd or a noble gas.", "properties": {"valence offset": {"bar": "missed, with a mean error in a change of 0.92 eV, against a bar of 0.35 and 1.76 for predicting no change", "least_change_taken_as_resolved": "0.95 eV"}, "conduction offset": {"bar": "missed, with a mean error in a change of 0.70 eV, against a bar of 0.35 and 1.42 for predicting no change", "least_change_taken_as_resolved": "0.95 eV"}}}, "known_limit": "Our DFT code often warns that a k-mesh, which is shifted off Γ, lacks the crystal's symmetry. For 107 bulk crystals with that warning, the HSE06 gaps were within 0.1 eV of VASP's. Its effect on the slabs is untested.", "warnings": ["Nothing tests whether the two crystals would react, or whether this interface could be grown. Other faces, endings or oxygen contents can give very different values."], "substrate": {"formula": "Ba3In2O6", "space_group": "I4/mmm", "lattice_lengths_A": [4.193, 4.193, 21.545], "face": "(001)", "cells_in_the_ending": 1, "outer_planes_before_relaxing": "O, Ba at 0.3 Å, In at 2.1 Å, O₂ at 2.5 Å", "hse06_gap_eV": 2.12, "spin_orbit_coupling_included": true, "bare_ionisation_energy_eV": 5.05, "bare_electron_affinity_eV": 2.93}, "film": {"formula": "BN", "space_group": "P6_3/mmc", "lattice_lengths_A": [2.502, 2.502, 6.471], "face": "(0001)", "cells_in_the_ending": 1, "outer_planes_before_relaxing": "BN, BN at 3.2 Å", "hse06_gap_eV": 5.52, "spin_orbit_coupling_included": false, "bare_ionisation_energy_eV": 6.41, "bare_electron_affinity_eV": 0.89}, "fit": "10 cells of BN(0001) on 3 of Ba₃In₂O₆(001), with [1-100] along [010], in 52.7 Å² and 219 atoms; the film is strained by +0.5% and −3.3% in the plane and −0.5% along its normal", "values": {"valence_offset_eV": -1.39, "conduction_offset_eV": 2.01, "work_of_separation_J_per_m2": 0.41, "shortest_distance_across_A": 2.82, "interface_dipole_eV": -0.03, "alignment": "straddling (type I), with the lower conduction edge in Ba₃In₂O₆ and the higher valence edge in Ba₃In₂O₆"}, "standard_errors": {}, "definitions": {"valence_offset_eV": "The film's valence edge less the substrate's.", "conduction_offset_eV": "The film's conduction edge less the substrate's.", "work_of_separation_J_per_m2": "The energy to part the interface into two relaxed slabs, with the film still strained.", "shortest_distance_across_A": "The shortest distance between an atom of the substrate and one of the film.", "interface_dipole_eV": "How far joining raises the film's levels against the substrate's, from where a common vacuum level puts them."}, "search": ["the learned potential PET-MAD, with D3's dispersion, relaxed 32 placings, and has a work of separation of 0.45 J/m² for this one", "Ba₃In₂O₆ ends, before relaxing and in one cell of its face, in O, Ba at 0.3 Å, In at 2.1 Å, O₂ at 2.5 Å", "BN ends, before relaxing and in one cell of its face, in BN, BN at 3.2 Å"], "other_endings": [], "bonding": "shortest distance across 2.82 Å (B–O, the film's atom first); contacts within 1.17 times their covalent radii and 0.7 Å of both atoms' shortest: B–Ba 5.7 per nm² at 3.30–3.38 Å", "structure": {"cell_A": [[4.193, 0.0, 0.0], [0.0, 12.578, 0.0], [0.0, 0.0, 64.0]], "symbols": "O Ba In O O Ba O O In Ba O O Ba In O O Ba O O In Ba O O Ba In O O Ba O O In Ba O O Ba In O O Ba O O In Ba O O Ba In O O Ba O O In Ba O O Ba In O O Ba O O In Ba O O Ba In O O Ba O O In Ba O O Ba In O O Ba O O In Ba O O Ba In O O Ba O O In Ba O B N B N B N B N B N B N B N B N B N B N B N B N B N B N B N B N B N B N B N B N B N B N B N B N B N B N B N B N B N B N B N B N B N B N B N B N B N B N B N B N B N B N B N B N B N B N B N B N B N B N B N B N B N B N B N B N B N B N B N B N", "substrate_atoms": 99, "positions_from_the_learned_potential_A": [[2.09, 2.1, 7.28], [0.0, 12.58, 7.6], [2.1, 2.1, 9.34], [2.1, 0.0, 9.74], [4.19, 2.1, 9.73], [4.19, 12.58, 11.54], [2.1, 0.0, 13.36], [0.0, 2.1, 13.36], [2.1, 2.1, 13.75], [0.0, 0.0, 15.5], [2.1, 2.1, 15.83], [0.0, 0.0, 18.04], [2.1, 2.1, 18.38], [4.19, 4.19, 20.12], [0.0, 2.1, 20.52], [2.1, 0.0, 20.52], [2.1, 2.1, 22.32], [0.0, 2.1, 24.13], [2.1, 0.0, 24.13], [0.0, 0.0, 24.53], [2.1, 2.1, 26.27], [4.19, 4.19, 26.61], [2.1, 2.1, 28.82], [0.0, 0.0, 29.15], [2.1, 2.1, 30.9], [2.1, 0.0, 31.29], [0.0, 2.1, 31.29], [0.0, 12.58, 33.1], [2.1, 12.57, 34.93], [4.19, 2.09, 34.93], [2.09, 2.09, 35.33], [4.12, 4.19, 37.04], [2.2, 2.09, 37.38], [2.09, 6.29, 7.28], [0.0, 4.19, 7.6], [2.1, 6.29, 9.34], [2.1, 4.19, 9.74], [4.19, 6.29, 9.73], [4.19, 4.19, 11.54], [2.1, 4.19, 13.36], [0.0, 6.29, 13.36], [2.1, 6.29, 13.75], [0.0, 4.19, 15.5], [2.1, 6.29, 15.83], [0.0, 4.19, 18.04], [2.1, 6.29, 18.38], [4.19, 8.39, 20.12], [0.0, 6.29, 20.52], [2.1, 4.19, 20.52], [2.1, 6.29, 22.32], [0.0, 6.29, 24.13], [2.1, 4.19, 24.13], [0.0, 4.19, 24.53], [2.1, 6.29, 26.27], [4.19, 8.39, 26.61], [2.1, 6.29, 28.82], [0.0, 4.19, 29.15], [2.1, 6.29, 30.9], [2.1, 4.19, 31.29], [0.0, 6.29, 31.29], [0.0, 4.19, 33.1], [2.1, 4.19, 34.94], [4.19, 6.28, 34.91], [2.09, 6.29, 35.32], [4.13, 8.38, 37.03], [2.2, 6.32, 37.37], [2.09, 10.49, 7.28], [0.0, 8.38, 7.6], [2.1, 10.48, 9.34], [2.1, 8.39, 9.74], [4.19, 10.48, 9.73], [4.19, 8.38, 11.54], [2.1, 8.39, 13.36], [0.0, 10.48, 13.36], [2.1, 10.48, 13.75], [0.0, 8.39, 15.5], [2.1, 10.48, 15.83], [0.0, 8.39, 18.04], [2.1, 10.48, 18.38], [4.19, 12.58, 20.12], [0.0, 10.48, 20.52], [2.1, 8.39, 20.52], [2.1, 10.48, 22.32], [0.0, 10.48, 24.13], [2.1, 8.39, 24.13], [0.0, 8.39, 24.53], [2.1, 10.48, 26.27], [4.19, 12.58, 26.61], [2.1, 10.48, 28.82], [0.0, 8.39, 29.15], [2.1, 10.48, 30.9], [2.1, 8.39, 31.29], [0.0, 10.48, 31.29], [0.0, 8.38, 33.1], [2.1, 8.38, 34.9], [4.19, 10.48, 34.91], [2.09, 10.47, 35.31], [4.12, 12.57, 37.04], [2.19, 10.45, 37.37], [1.02, 4.59, 56.72], [0.33, 5.85, 56.72], [0.29, 5.83, 53.41], [0.97, 4.58, 53.41], [0.99, 4.59, 50.1], [0.31, 5.85, 50.1], [0.31, 5.85, 46.88], [0.99, 4.59, 46.88], [0.98, 4.6, 43.56], [0.3, 5.85, 43.57], [0.24, 5.85, 40.29], [0.93, 4.59, 40.25], [1.02, 7.11, 56.72], [0.33, 8.37, 56.72], [0.29, 8.35, 53.41], [0.97, 7.09, 53.41], [0.99, 7.11, 50.1], [0.31, 8.37, 50.1], [0.31, 8.36, 46.88], [0.99, 7.11, 46.88], [0.99, 7.11, 43.56], [0.3, 8.37, 43.56], [0.25, 8.37, 40.3], [0.93, 7.11, 40.3], [3.11, 5.85, 56.72], [2.43, 7.11, 56.72], [2.39, 7.09, 53.41], [3.07, 5.83, 53.41], [3.09, 5.85, 50.1], [2.4, 7.11, 50.1], [2.4, 7.11, 46.88], [3.09, 5.85, 46.88], [3.08, 5.85, 43.57], [2.4, 7.11, 43.56], [2.34, 7.1, 40.25], [3.03, 5.85, 40.3], [1.02, 9.62, 56.72], [0.33, 10.88, 56.72], [0.29, 10.87, 53.41], [0.97, 9.61, 53.41], [0.99, 9.62, 50.1], [0.31, 10.88, 50.1], [0.31, 10.88, 46.88], [0.99, 9.62, 46.88], [0.98, 9.63, 43.56], [0.3, 10.88, 43.57], [0.24, 10.88, 40.29], [0.93, 9.62, 40.3], [3.11, 8.37, 56.72], [2.43, 9.62, 56.72], [2.39, 9.61, 53.41], [3.07, 8.35, 53.41], [3.09, 8.37, 50.1], [2.4, 9.62, 50.1], [2.4, 9.62, 46.88], [3.09, 8.36, 46.88], [3.08, 8.37, 43.56], [2.4, 9.63, 43.56], [2.34, 9.63, 40.25], [3.03, 8.37, 40.22], [1.02, 12.14, 56.72], [0.33, 0.82, 56.72], [0.29, 0.8, 53.41], [0.97, 12.12, 53.41], [0.99, 12.14, 50.1], [0.31, 0.82, 50.1], [0.31, 0.82, 46.88], [0.99, 12.14, 46.88], [0.98, 12.14, 43.56], [0.3, 0.82, 43.55], [0.25, 0.82, 40.26], [0.93, 12.14, 40.25], [3.11, 10.88, 56.72], [2.43, 12.14, 56.72], [2.39, 12.12, 53.41], [3.07, 10.87, 53.41], [3.09, 10.88, 50.1], [2.4, 12.14, 50.1], [2.4, 12.14, 46.88], [3.09, 10.88, 46.88], [3.08, 10.88, 43.57], [2.4, 12.14, 43.56], [2.34, 12.14, 40.26], [3.03, 10.88, 40.31], [1.02, 2.08, 56.72], [0.33, 3.33, 56.72], [0.29, 3.32, 53.41], [0.97, 2.06, 53.41], [0.99, 2.08, 50.1], [0.31, 3.33, 50.1], [0.31, 3.33, 46.88], [0.99, 2.08, 46.88], [0.99, 2.08, 43.55], [0.3, 3.34, 43.55], [0.25, 3.33, 40.26], [0.93, 2.08, 40.26], [3.11, 0.82, 56.72], [2.43, 2.08, 56.72], [2.39, 2.06, 53.41], [3.07, 0.8, 53.41], [3.09, 0.82, 50.1], [2.4, 2.08, 50.1], [2.4, 2.08, 46.88], [3.09, 0.82, 46.88], [3.08, 0.82, 43.56], [2.4, 2.08, 43.55], [2.34, 2.08, 40.18], [3.03, 0.82, 40.21], [3.11, 3.33, 56.72], [2.43, 4.59, 56.72], [2.39, 4.58, 53.41], [3.07, 3.32, 53.41], [3.09, 3.33, 50.1], [2.4, 4.59, 50.1], [2.4, 4.59, 46.88], [3.09, 3.33, 46.88], [3.08, 3.34, 43.56], [2.4, 4.6, 43.56], [2.34, 4.59, 40.26], [3.03, 3.34, 40.21]], "relaxed_positions_A": [[2.09, 2.1, 7.28], [0.0, 12.58, 7.6], [2.1, 2.1, 9.34], [2.1, 0.0, 9.74], [4.19, 2.1, 9.73], [4.19, 12.58, 11.54], [2.1, 0.0, 13.36], [0.0, 2.1, 13.36], [2.1, 2.1, 13.75], [0.0, 0.0, 15.5], [2.1, 2.1, 15.83], [0.0, 0.0, 18.04], [2.1, 2.1, 18.38], [4.19, 4.19, 20.12], [0.0, 2.1, 20.52], [2.1, 0.0, 20.52], [2.1, 2.1, 22.32], [0.0, 2.1, 24.13], [2.1, 0.0, 24.13], [0.0, 0.0, 24.53], [2.1, 2.1, 26.27], [4.19, 4.19, 26.61], [2.1, 2.1, 28.82], [0.0, 0.0, 29.15], [2.1, 2.1, 30.9], [2.1, 0.0, 31.29], [0.0, 2.1, 31.29], [-0.0, 12.58, 33.1], [2.1, 12.58, 34.92], [4.19, 2.1, 34.91], [2.09, 2.09, 35.31], [4.13, 4.2, 37.03], [2.18, 2.09, 37.37], [2.09, 6.29, 7.28], [0.0, 4.19, 7.6], [2.1, 6.29, 9.34], [2.1, 4.19, 9.74], [4.19, 6.29, 9.73], [4.19, 4.19, 11.54], [2.1, 4.19, 13.36], [0.0, 6.29, 13.36], [2.1, 6.29, 13.75], [0.0, 4.19, 15.5], [2.1, 6.29, 15.83], [0.0, 4.19, 18.04], [2.1, 6.29, 18.38], [4.19, 8.39, 20.12], [0.0, 6.29, 20.52], [2.1, 4.19, 20.52], [2.1, 6.29, 22.32], [0.0, 6.29, 24.13], [2.1, 4.19, 24.13], [0.0, 4.19, 24.53], [2.1, 6.29, 26.27], [4.19, 8.39, 26.61], [2.1, 6.29, 28.82], [0.0, 4.19, 29.15], [2.1, 6.29, 30.9], [2.1, 4.19, 31.29], [0.0, 6.29, 31.29], [-0.0, 4.19, 33.1], [2.1, 4.19, 34.92], [4.19, 6.28, 34.9], [2.09, 6.29, 35.3], [4.16, 8.38, 37.02], [2.17, 6.31, 37.35], [2.09, 10.49, 7.28], [0.0, 8.38, 7.6], [2.1, 10.48, 9.34], [2.1, 8.39, 9.74], [4.19, 10.48, 9.73], [4.19, 8.38, 11.54], [2.1, 8.39, 13.36], [0.0, 10.48, 13.36], [2.1, 10.48, 13.75], [0.0, 8.39, 15.5], [2.1, 10.48, 15.83], [0.0, 8.39, 18.04], [2.1, 10.48, 18.38], [4.19, 12.58, 20.12], [0.0, 10.48, 20.52], [2.1, 8.39, 20.52], [2.1, 10.48, 22.32], [0.0, 10.48, 24.13], [2.1, 8.39, 24.13], [0.0, 8.39, 24.53], [2.1, 10.48, 26.27], [4.19, 12.58, 26.61], [2.1, 10.48, 28.82], [0.0, 8.39, 29.15], [2.1, 10.48, 30.9], [2.1, 8.39, 31.29], [0.0, 10.48, 31.29], [-0.0, 8.38, 33.09], [2.1, 8.38, 34.89], [4.19, 10.48, 34.9], [2.09, 10.48, 35.3], [4.14, 12.57, 37.03], [2.17, 10.47, 37.35], [0.95, 4.59, 56.64], [0.26, 5.85, 56.64], [0.22, 5.83, 53.33], [0.9, 4.57, 53.33], [0.92, 4.59, 50.02], [0.24, 5.85, 50.02], [0.24, 5.85, 46.8], [0.92, 4.59, 46.8], [0.99, 4.6, 43.55], [0.3, 5.85, 43.56], [0.24, 5.85, 40.3], [0.93, 4.59, 40.26], [0.95, 7.1, 56.64], [0.26, 8.36, 56.64], [0.22, 8.35, 53.33], [0.9, 7.09, 53.33], [0.92, 7.1, 50.02], [0.24, 8.36, 50.02], [0.24, 8.36, 46.8], [0.92, 7.1, 46.8], [0.99, 7.11, 43.56], [0.3, 8.37, 43.56], [0.25, 8.37, 40.31], [0.93, 7.11, 40.3], [3.04, 5.85, 56.64], [2.36, 7.1, 56.64], [2.32, 7.09, 53.33], [3.0, 5.83, 53.33], [3.02, 5.85, 50.02], [2.33, 7.1, 50.02], [2.33, 7.1, 46.8], [3.02, 5.85, 46.8], [3.09, 5.85, 43.56], [2.4, 7.11, 43.56], [2.34, 7.1, 40.25], [3.03, 5.85, 40.32], [0.95, 9.62, 56.64], [0.26, 10.88, 56.64], [0.22, 10.86, 53.33], [0.9, 9.6, 53.33], [0.92, 9.62, 50.02], [0.24, 10.88, 50.02], [0.24, 10.88, 46.8], [0.92, 9.62, 46.8], [0.99, 9.63, 43.56], [0.3, 10.88, 43.56], [0.24, 10.88, 40.3], [0.93, 9.62, 40.3], [3.04, 8.36, 56.64], [2.36, 9.62, 56.64], [2.32, 9.6, 53.33], [3.0, 8.35, 53.33], [3.02, 8.36, 50.02], [2.33, 9.62, 50.02], [2.33, 9.62, 46.8], [3.02, 8.36, 46.8], [3.09, 8.37, 43.56], [2.4, 9.63, 43.56], [2.34, 9.63, 40.25], [3.03, 8.37, 40.22], [0.95, 12.14, 56.64], [0.26, 0.82, 56.64], [0.22, 0.8, 53.33], [0.9, 12.12, 53.33], [0.92, 12.14, 50.02], [0.24, 0.82, 50.02], [0.24, 0.81, 46.8], [0.92, 12.13, 46.8], [0.99, 12.14, 43.56], [0.3, 0.82, 43.55], [0.25, 0.82, 40.29], [0.93, 12.14, 40.26], [3.04, 10.88, 56.64], [2.36, 12.14, 56.64], [2.32, 12.12, 53.33], [3.0, 10.86, 53.33], [3.02, 10.88, 50.02], [2.33, 12.14, 50.02], [2.33, 12.13, 46.8], [3.02, 10.88, 46.8], [3.09, 10.88, 43.56], [2.4, 12.14, 43.55], [2.34, 12.14, 40.26], [3.03, 10.88, 40.32], [0.95, 2.07, 56.64], [0.26, 3.33, 56.64], [0.22, 3.32, 53.33], [0.9, 2.06, 53.33], [0.92, 2.07, 50.02], [0.24, 3.33, 50.02], [0.24, 3.33, 46.8], [0.92, 2.07, 46.8], [0.99, 2.08, 43.55], [0.3, 3.34, 43.55], [0.24, 3.33, 40.29], [0.93, 2.08, 40.29], [3.04, 0.82, 56.64], [2.36, 2.07, 56.64], [2.32, 2.06, 53.33], [3.0, 0.8, 53.33], [3.02, 0.82, 50.02], [2.33, 2.07, 50.02], [2.33, 2.07, 46.8], [3.02, 0.81, 46.8], [3.09, 0.82, 43.55], [2.4, 2.08, 43.55], [2.34, 2.08, 40.19], [3.03, 0.82, 40.22], [3.04, 3.33, 56.64], [2.36, 4.59, 56.64], [2.32, 4.57, 53.33], [3.0, 3.32, 53.33], [3.02, 3.33, 50.02], [2.33, 4.59, 50.02], [2.33, 4.59, 46.8], [3.02, 3.33, 46.8], [3.09, 3.34, 43.55], [2.4, 4.6, 43.55], [2.34, 4.6, 40.27], [3.03, 3.34, 40.23]], "largest_force_eV_per_A": 0.042}, "run_times": ["structure search with the learned potential PET-MAD and D3 (219 atoms): 979 s on 16 vCPUs (AMD EPYC).", "r²SCAN+rVV10 potentials and edges of a bulk crystal in our DFT code, 2 runs (4 to 11 atoms): 3 to 12 s each on 16 vCPUs (AMD EPYC).", "HSE06 band edges of a bulk crystal in our DFT code, 2 runs (4 to 11 atoms): 4 to 8 s each on 16 vCPUs (AMD EPYC).", "r²SCAN+rVV10 relaxation of a slab in our DFT code, 3 runs (99 to 219 atoms): 33 to 438 s each on 16 vCPUs (AMD EPYC, Intel Xeon).", "r²SCAN+rVV10 single point of a slab in our DFT code, 3 runs (99 to 219 atoms): 43 to 297 s each on 16 vCPUs (AMD EPYC, Intel Xeon)."]}